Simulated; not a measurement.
{"series": "On amorphous HfO₂ with 6.7 F per nm², one Hf atom takes one NH₃ after another", "what_changes": "their number", "about": "These values are gathered from the members' own records, and the series may have further members that aren't given here. A pair of members is compared in the methods that have both. The methods disagree on it if two put it in opposite orders, each by more than any stated margin, and it's otherwise too close to tell if one is within that margin. Signs are counted likewise. A percentage is null where the mean size is within the margin. Agreement between methods doesn't show that they're right.", "quantities": [{"quantity": "the energy to take up the last ligand, in eV", "methods_and_checks": ["A model of a step in thermal atomic layer etching. Materials and reagents are varied systematically, so this pair needn't be a known or workable etch. Each value is the energy of its equation's right side less the left, so a large positive one is a very unfavourable step. What isn't in square brackets is a gas. Each gas is the one written molecule, though some would condense or form dimers, as those of Al and Ga do strongly. Plane-wave PAW DFT, with no zero-point terms. Learned potentials proposed the structures, r²SCAN+rVV10 converged them, and any other method is a single point on those. RPBE has no dispersion term, so can put a state that dispersion binds, as it does a large adsorbed molecule, far too high. This sort of step hasn't been checked against measurements on surfaces. With two or more ligands on the atom, one search alone can miss a far lower form. "], "members": [{"member": "1", "note": "[surface] + NH₃ → [Hf with 1 NH₃]. It starts from a rebuilt surface, 0.21 eV below the prepared one in r²SCAN+rVV10, in which the Hf atom has 5 F and 1 O as neighbours. An O and an F beside that atom have traded sites. With 1 NH₃, 1 of the surface's own O has changed site. That state's energy includes this, on which the methods can differ much. By a learned potential, the surface with 1 NH₃ on its Hf atom is metastable by about 0.3 eV. The whole face can rebuild to a lower form. Its own record lists a doubt.", "r²SCAN+rVV10": -1.29, "HSE06-D3(BJ)": -1.15, "rev-vdW-DF2": -1.0, "RPBE": 0.08, "ωB97M-V": -1.3}, {"member": "2", "note": "[Hf with 1 NH₃] + NH₃ → [Hf with 2 NH₃]. It starts from a rebuilt surface, 0.21 eV below the prepared one in r²SCAN+rVV10, in which the Hf atom has 5 F and 1 O as neighbours. An O and an F beside that atom have traded sites. With 1 NH₃, 1 of the surface's own O has changed site. That state's energy includes this, on which the methods can differ much. With 2 NH₃, 1 of the surface's own O has changed site. That state's energy includes this, on which the methods can differ much. By a learned potential, the surface with 2 NH₃ on its Hf atom is metastable by about 0.6 eV. The whole face can rebuild to a lower form. Its own record lists a doubt.", "r²SCAN+rVV10": -0.67, "HSE06-D3(BJ)": -0.77, "rev-vdW-DF2": -0.75, "RPBE": -0.91, "ωB97M-V": -0.64}], "agreement": {"margin": 0.03, "all methods but RPBE": {"on_each_member's_sign": {"agree": 2, "disagree": 0}, "on_each_pair's_order": {"agree": 1, "disagree": 0}}, "all methods": {"on_each_member's_sign": {"agree": 1, "disagree": 1}, "on_each_pair's_order": {"agree": 0, "disagree": 1}}, "HSE06-D3(BJ) against r²SCAN+rVV10": {"on_each_member's_sign": {"agree": 2, "disagree": 0}, "on_each_pair's_order": {"agree": 1, "disagree": 0}, "mean_difference": 0.02, "mean_absolute_difference_as_percent_of_the_mean_size": 12.2, "mean_absolute_difference_in_changes_between_members_as_percent_of_their_mean_size": 38.7}, "rev-vdW-DF2 against r²SCAN+rVV10": {"on_each_member's_sign": {"agree": 2, "disagree": 0}, "on_each_pair's_order": {"agree": 1, "disagree": 0}, "mean_difference": 0.105, "mean_absolute_difference_as_percent_of_the_mean_size": 18.9, "mean_absolute_difference_in_changes_between_members_as_percent_of_their_mean_size": 59.7}, "ωB97M-V against r²SCAN+rVV10": {"on_each_member's_sign": {"agree": 2, "disagree": 0}, "on_each_pair's_order": {"agree": 1, "disagree": 0}, "mean_difference": 0.01, "mean_absolute_difference_as_percent_of_the_mean_size": 2.0, "mean_absolute_difference_in_changes_between_members_as_percent_of_their_mean_size": 6.5}, "RPBE against r²SCAN+rVV10": {"on_each_member's_sign": {"agree": 1, "disagree": 1}, "on_each_pair's_order": {"agree": 0, "disagree": 1}, "mean_difference": 0.565, "mean_absolute_difference_as_percent_of_the_mean_size": 82.1, "mean_absolute_difference_in_changes_between_members_as_percent_of_their_mean_size": 259.7}}}, {"quantity": "the energy for the atom to leave with its ligands, in eV", "methods_and_checks": ["A model of a step in thermal atomic layer etching. Materials and reagents are varied systematically, so this pair needn't be a known or workable etch. Each value is the energy of its equation's right side less the left, so a large positive one is a very unfavourable step. What isn't in square brackets is a gas. Each gas is the one written molecule, though some would condense or form dimers, as those of Al and Ga do strongly. Plane-wave PAW DFT, with no zero-point terms. Learned potentials proposed the structures, r²SCAN+rVV10 converged them, and any other method is a single point on those. RPBE has no dispersion term, so can put a state that dispersion binds, as it does a large adsorbed molecule, far too high. This sort of step hasn't been checked against measurements on surfaces. With two or more ligands on the atom, one search alone can miss a far lower form. "], "members": [{"member": "1", "note": "[Hf with 1 NH₃] → [vacancy] + HfF₄(NH₃). It starts from a rebuilt surface, 0.21 eV below the prepared one in r²SCAN+rVV10, in which the Hf atom has 5 F and 1 O as neighbours. An O and an F beside that atom have traded sites. With 1 NH₃, 1 of the surface's own O has changed site. That state's energy includes this, on which the methods can differ much. Around the vacancy, 1 of the surface's own O has changed site. That state's energy includes this, on which the methods can differ much. By a learned potential, the surface with 1 NH₃ on its Hf atom is metastable by about 0.3 eV. The whole face can rebuild to a lower form. Its own record lists a doubt.", "r²SCAN+rVV10": 4.7, "HSE06-D3(BJ)": 4.35, "rev-vdW-DF2": 3.65, "RPBE": 1.15, "ωB97M-V": 4.85}, {"member": "2", "note": "[Hf with 2 NH₃] → [vacancy] + HfF₄(NH₃)₂. It starts from a rebuilt surface, 0.21 eV below the prepared one in r²SCAN+rVV10, in which the Hf atom has 5 F and 1 O as neighbours. An O and an F beside that atom have traded sites. With 2 NH₃, 1 of the surface's own O has changed site. That state's energy includes this, on which the methods can differ much. Around the vacancy, 1 of the surface's own O has changed site. That state's energy includes this, on which the methods can differ much. By a learned potential, the surface with 2 NH₃ on its Hf atom is metastable by about 0.6 eV. The whole face can rebuild to a lower form. Its own record lists a doubt.", "r²SCAN+rVV10": 4.45, "HSE06-D3(BJ)": 4.29, "rev-vdW-DF2": 3.61, "RPBE": 1.55, "ωB97M-V": 4.57}], "agreement": {"margin": 0.03, "all methods but RPBE": {"on_each_member's_sign": {"agree": 2, "disagree": 0}, "on_each_pair's_order": {"agree": 1, "disagree": 0}}, "all methods": {"on_each_member's_sign": {"agree": 2, "disagree": 0}, "on_each_pair's_order": {"agree": 0, "disagree": 1}}, "HSE06-D3(BJ) against r²SCAN+rVV10": {"on_each_member's_sign": {"agree": 2, "disagree": 0}, "on_each_pair's_order": {"agree": 1, "disagree": 0}, "mean_difference": -0.255, "mean_absolute_difference_as_percent_of_the_mean_size": 5.6, "mean_absolute_difference_in_changes_between_members_as_percent_of_their_mean_size": 76.0}, "rev-vdW-DF2 against r²SCAN+rVV10": {"on_each_member's_sign": {"agree": 2, "disagree": 0}, "on_each_pair's_order": {"agree": 1, "disagree": 0}, "mean_difference": -0.945, "mean_absolute_difference_as_percent_of_the_mean_size": 20.7, "mean_absolute_difference_in_changes_between_members_as_percent_of_their_mean_size": 84.0}, "ωB97M-V against r²SCAN+rVV10": {"on_each_member's_sign": {"agree": 2, "disagree": 0}, "on_each_pair's_order": {"agree": 1, "disagree": 0}, "mean_difference": 0.135, "mean_absolute_difference_as_percent_of_the_mean_size": 3.0, "mean_absolute_difference_in_changes_between_members_as_percent_of_their_mean_size": 12.0}, "RPBE against r²SCAN+rVV10": {"on_each_member's_sign": {"agree": 2, "disagree": 0}, "on_each_pair's_order": {"agree": 0, "disagree": 1}, "mean_difference": -3.23, "mean_absolute_difference_as_percent_of_the_mean_size": 70.5, "mean_absolute_difference_in_changes_between_members_as_percent_of_their_mean_size": 260.0}}}, {"quantity": "the energy of the whole removal from this site, in eV", "methods_and_checks": ["A model of a step in thermal atomic layer etching. Materials and reagents are varied systematically, so this pair needn't be a known or workable etch. Each value is the energy of its equation's right side less the left, so a large positive one is a very unfavourable step. What isn't in square brackets is a gas. Each gas is the one written molecule, though some would condense or form dimers, as those of Al and Ga do strongly. Plane-wave PAW DFT, with no zero-point terms. Learned potentials proposed the structures, r²SCAN+rVV10 converged them, and any other method is a single point on those. RPBE has no dispersion term, so can put a state that dispersion binds, as it does a large adsorbed molecule, far too high. This sort of step hasn't been checked against measurements on surfaces. With two or more ligands on the atom, one search alone can miss a far lower form. "], "members": [{"member": "1", "note": "[surface] + NH₃ → [vacancy] + HfF₄(NH₃). It starts from a rebuilt surface, 0.21 eV below the prepared one in r²SCAN+rVV10, in which the Hf atom has 5 F and 1 O as neighbours. An O and an F beside that atom have traded sites. Around the vacancy, 1 of the surface's own O has changed site. That state's energy includes this, on which the methods can differ much. The whole face can rebuild to a lower form. Its own record lists a doubt.", "r²SCAN+rVV10": 3.4, "HSE06-D3(BJ)": 3.21, "rev-vdW-DF2": 2.64, "RPBE": 1.23, "ωB97M-V": 3.55}, {"member": "2", "note": "[surface] + 2 NH₃ → [vacancy] + HfF₄(NH₃)₂. It starts from a rebuilt surface, 0.21 eV below the prepared one in r²SCAN+rVV10, in which the Hf atom has 5 F and 1 O as neighbours. An O and an F beside that atom have traded sites. Around the vacancy, 1 of the surface's own O has changed site. That state's energy includes this, on which the methods can differ much. The whole face can rebuild to a lower form. Its own record lists a doubt.", "r²SCAN+rVV10": 2.49, "HSE06-D3(BJ)": 2.37, "rev-vdW-DF2": 1.85, "RPBE": 0.73, "ωB97M-V": 2.64}], "agreement": {"margin": 0.03, "all methods but RPBE": {"on_each_member's_sign": {"agree": 2, "disagree": 0}, "on_each_pair's_order": {"agree": 1, "disagree": 0}}, "all methods": {"on_each_member's_sign": {"agree": 2, "disagree": 0}, "on_each_pair's_order": {"agree": 1, "disagree": 0}}, "HSE06-D3(BJ) against r²SCAN+rVV10": {"on_each_member's_sign": {"agree": 2, "disagree": 0}, "on_each_pair's_order": {"agree": 1, "disagree": 0}, "mean_difference": -0.155, "mean_absolute_difference_as_percent_of_the_mean_size": 5.3, "mean_absolute_difference_in_changes_between_members_as_percent_of_their_mean_size": 7.7}, "rev-vdW-DF2 against r²SCAN+rVV10": {"on_each_member's_sign": {"agree": 2, "disagree": 0}, "on_each_pair's_order": {"agree": 1, "disagree": 0}, "mean_difference": -0.7, "mean_absolute_difference_as_percent_of_the_mean_size": 23.8, "mean_absolute_difference_in_changes_between_members_as_percent_of_their_mean_size": 13.2}, "ωB97M-V against r²SCAN+rVV10": {"on_each_member's_sign": {"agree": 2, "disagree": 0}, "on_each_pair's_order": {"agree": 1, "disagree": 0}, "mean_difference": 0.15, "mean_absolute_difference_as_percent_of_the_mean_size": 5.1, "mean_absolute_difference_in_changes_between_members_as_percent_of_their_mean_size": 0.0}, "RPBE against r²SCAN+rVV10": {"on_each_member's_sign": {"agree": 2, "disagree": 0}, "on_each_pair's_order": {"agree": 1, "disagree": 0}, "mean_difference": -1.97, "mean_absolute_difference_as_percent_of_the_mean_size": 66.7, "mean_absolute_difference_in_changes_between_members_as_percent_of_their_mean_size": 45.1}}}]}